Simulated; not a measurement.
{"material": "P6₃/mcm Zr₅Ge₃(10-10) on Fm-3m SrTe(100)", "family": "metals on semiconductors and insulators", "design": {"substrate": "SrTe", "film": "Zr5Ge3", "fit": 1}, "method": "One abrupt interface between two stoichiometric slabs in vacuum, at 0 K, with the film strained to the substrate. Indices are on the axes of each space group's standard setting. Each crystal was relaxed beforehand in r²SCAN+rVV10 in VASP. The learned potential PET-MAD ranked its faces and endings, and with D3 chose the arrangement, and but for magnetic metals and some other magnets set the film's thinning and inner displacements and each slab's far face, which DFT holds as they are. r²SCAN+rVV10 in our DFT code (PAW, 480 eV, dipole correction) relaxed up to 6 Å on each side of the interface, and the same atoms of each slab alone, for up to three pairs of endings. The values are those of the pair with the highest work of separation less the cost of its two cuts, which is the potential's less what the bare slabs gain in DFT. Band edges are those of the unstrained bulk crystals in HSE06, plus any spin–orbit shift from r²SCAN in VASP, lined up by the atoms' potentials in each slab's middle, and followed to the interface along any field there.", "check_against_measurements": {"summary": "The barriers were compared with published measurements on 249 pairs, whatever face was measured and with a pair's two barriers related by its measured gap, and were 0.45 eV off for electrons and 0.53 for holes (root mean square), with the largest misses on wide gaps. Their differences between two substrates under one metal beat predicting none, though for electrons only narrowly without the gaps of over 5 eV, but those between two metals on one substrate didn't: they were 0.44 eV off against 0.38, though 70% of those measured at 0.2 eV or more had the right sign. The works were compared with those of 62 pairs, mostly from liquid drops on ceramics or glass and then raised by 28% (the median by which the solid metals' calculated surface energies exceed their liquids' measured surface tensions), and were 0.76 J/m² too high on average, most of all on nitrides, SiC and diamond, and their differences were worse than predicting none (1.04 against 0.54 J/m²). The dipole is unchecked. Where two metals' barriers were calculated to differ by 0.65 eV or more, the measured difference was typically a third of that, so a ranking of metals is the calculation's, and may not hold in real contacts. The 25 electron barriers that were calculated at 0.6 eV or less, with 1.5 eV or more for holes, were 0.5 eV too low on average. About a fifth of the library was added after this comparison: most of its magnets, ordered alloys and semimetals, every crystal of over 24 atoms, and those with Pr, Nd or a noble gas. Eleven electron barriers with those metals, seven of them Cr's, were then 0.77 eV off, or 0.43 without Cr on BN, which was 2.2 eV too low. Three more were stopped unfinished.", "properties": {"electron barrier": {"bar": "missed, with an error in a change of substrate of 0.63 eV, against a bar of 0.40 and 1.31 for predicting no change", "least_change_taken_as_resolved": "0.65 eV"}, "hole barrier": {"bar": "missed, with an error in a change of substrate of 0.80 eV, against a bar of 0.40 and 1.71 for predicting no change", "least_change_taken_as_resolved": "0.8 eV"}}, "failed": {"a barrier's change between two metals on one substrate": "an error of 0.44 eV, against a bar of 0.40 and 0.38 for predicting no change", "work of separation": "an error in a change of 1.04 J/m², against a bar of 0.45 and 0.54 for predicting no change"}}, "known_limit": "Against measurements of liquid metals on crystals with a gap, this method's works of separation did worse than predicting no change. They are those of ideal, clean faces, and can be many times the measured ones, above all on diamond, SiC and nitrides. Our DFT code often warns that a k-mesh, which is shifted off Γ, lacks the crystal's symmetry. For 107 bulk crystals with that warning, the HSE06 gaps were within 0.1 eV of VASP's. Its effect on the slabs is untested.", "warnings": ["Nothing tests how far the two crystals would react in time, or whether this interface could be grown. Other faces, endings or oxygen contents can give very different values."], "substrate": {"formula": "SrTe", "space_group": "Fm-3m", "lattice_lengths_A": [6.679, 6.679, 6.679], "face": "(100)", "cells_in_the_ending": 1, "outer_planes_before_relaxing": "SrTe, SrTe at 3.3 Å", "on_the_relaxed_bare_face": "each element's outermost atom lies at a depth of 0.0 Å for Te and 0.1 Å for Sr", "hse06_gap_eV": 2.2, "r2scan_rvv10_gap_without_spin_orbit_coupling_eV": 2.1, "spin_orbit_coupling_included": true, "bare_ionisation_energy_eV": 4.61, "bare_electron_affinity_eV": 2.42}, "film": {"formula": "Zr5Ge3", "space_group": "P6_3/mcm", "lattice_lengths_A": [8.062, 8.062, 5.594], "face": "(10-10)", "cells_in_the_ending": 1, "outer_planes_before_relaxing": "Zr₂, Zr₂ at 0.6 Å, Ge₂ at 0.9 Å, Ge₂ at 2.5 Å", "on_the_relaxed_bare_face": "each element's outermost atom lies at a depth of 0.0 Å for Zr and 0.4 Å for Ge", "note": "The lattice lengths are the unstrained crystal's, and the bare levels the strained film's.", "bare_work_function_eV": 3.6}, "fit": "3 cells of Zr₅Ge₃(10-10) on 6 of SrTe(100), with [1-213] along [011], in 133.8 Å² and 168 atoms; the film is strained by +2.9% and −3.8% in the plane and +0.8% along its normal", "values": {"electron_barrier_eV": 0.23, "hole_barrier_eV": 1.96, "work_of_separation_J_per_m2": 1.33, "shortest_distance_across_A": 2.9, "interface_dipole_eV": 0.95}, "standard_errors": {}, "definitions": {"electron_barrier_eV": "The substrate's conduction edge less the Fermi level.", "hole_barrier_eV": "The Fermi level less the substrate's valence edge.", "work_of_separation_J_per_m2": "The energy to part the interface into two relaxed slabs, with the film still strained.", "shortest_distance_across_A": "The shortest distance between an atom of the substrate and one of the film.", "interface_dipole_eV": "How far joining raises the film's levels against the substrate's, from where a common vacuum level puts them."}, "search": ["the learned potential PET-MAD, with D3's dispersion, relaxed 30 placings of 3 pairs of endings, and has a work of separation of 1.40 J/m² for this one", "SrTe ends, before relaxing and in one cell of its face, in SrTe, SrTe at 3.3 Å", "Zr₅Ge₃ ends, before relaxing and in one cell of its face, in Zr₂, Zr₂ at 0.6 Å, Ge₂ at 0.9 Å, Ge₂ at 2.5 Å"], "other_endings": ["in the same DFT with Zr₅Ge₃ ending in Zr₂Ge₂, Zr₂ at 1.8 Å, Zr₂ at 2.3 Å, Ge₂ at 2.7 Å, which ranks 0.28 J/m² behind: electron barrier 0.62 eV, hole barrier 1.57 eV, dipole +0.66 eV and work of separation 1.08 J/m², with a bare work function of 3.70 eV for Zr₅Ge₃ and Zr–Te nearest across (its joined cell's furthest atom, of Te, moved 0.33 Å)", "in the same DFT with Zr₅Ge₃ ending in Ge₂, Zr₂ at 0.4 Å, Zr₂ at 0.9 Å, Zr₂Ge₂ at 2.7 Å, which ranks 0.33 J/m² behind: electron barrier 0.38 eV, hole barrier 1.81 eV, dipole +1.57 eV and work of separation 0.93 J/m², with a bare work function of 4.38 eV for Zr₅Ge₃ and Ge–Sr nearest across (its joined cell's furthest atom, of Te, moved 0.66 Å)"], "bonding": "shortest distance across 2.90 Å (Zr–Te, the film's atom first); contacts within 1.17 times their covalent radii and 0.7 Å of both atoms' shortest: Zr–Te 8.2 per nm² at 2.90–3.42 Å, Ge–Sr 3.0 per nm² at 3.24–3.65 Å, Zr–Sr 6.0 per nm² at 3.43–3.94 Å", "structure": {"cell_A": [[9.446, 0.0, 0.0], [0.0, 14.169, 0.0], [0.0, 0.0, 44.8]], "symbols": "Sr Te Sr Te Sr Te Sr Te Sr Te Sr Te Sr Te Sr Te Sr Te Sr Te Sr Te Sr Te Sr Te Sr Te Sr Te Sr Te Sr Te Sr Te Sr Te Sr Te Sr Te Sr Te Sr Te Sr Te Sr Te Sr Te Sr Te Sr Te Sr Te Sr Te Sr Te Sr Te Sr Te Sr Te Sr Te Sr Te Zr Zr Ge Ge Zr Zr Zr Zr Ge Ge Ge Ge Zr Zr Zr Zr Zr Zr Ge Ge Zr Zr Zr Zr Ge Ge Ge Ge Zr Zr Zr Zr Zr Zr Ge Ge Zr Zr Zr Zr Ge Ge Ge Ge Zr Zr Zr Zr Zr Zr Ge Ge Zr Zr Zr Zr Ge Ge Ge Ge Zr Zr Zr Zr Zr Zr Ge Ge Zr Zr Zr Zr Ge Ge Ge Ge Zr Zr Zr Zr Zr Zr Ge Ge Zr Zr Zr Zr Ge Ge Ge Ge Zr Zr Zr Zr", "substrate_atoms": 72, "positions_from_the_learned_potential_A": [[2.37, 2.36, 6.76], [0.0, 0.0, 6.63], [0.01, 0.0, 9.98], [2.36, 2.37, 10.02], [2.36, 2.36, 13.33], [0.0, 0.0, 13.33], [0.0, 0.0, 16.66], [2.36, 2.36, 16.66], [2.39, 2.38, 19.89], [9.41, 0.02, 19.94], [0.05, 0.17, 23.1], [2.46, 2.35, 23.09], [2.37, 7.09, 6.76], [0.0, 4.73, 6.63], [0.01, 4.73, 9.98], [2.36, 7.09, 10.02], [2.36, 7.08, 13.33], [0.0, 4.72, 13.33], [0.0, 4.72, 16.66], [2.36, 7.08, 16.66], [2.35, 7.08, 19.88], [9.42, 4.71, 20.03], [0.23, 4.66, 23.37], [2.35, 7.06, 23.06], [2.37, 11.81, 6.76], [0.0, 9.45, 6.63], [0.01, 9.45, 9.98], [2.36, 11.81, 10.02], [2.36, 11.81, 13.33], [0.0, 9.45, 13.33], [0.0, 9.45, 16.66], [2.36, 11.81, 16.66], [2.34, 11.81, 19.98], [9.42, 9.44, 20.05], [9.3, 9.36, 23.37], [2.05, 11.86, 23.38], [7.09, 2.36, 6.76], [4.73, 0.0, 6.63], [4.73, 0.0, 9.98], [7.09, 2.37, 10.02], [7.08, 2.36, 13.33], [4.72, 0.0, 13.33], [4.72, 0.0, 16.66], [7.08, 2.36, 16.66], [7.06, 2.39, 19.96], [4.73, 14.16, 20.06], [4.76, 14.17, 23.39], [7.12, 2.54, 23.73], [7.09, 7.09, 6.76], [4.73, 4.73, 6.63], [4.73, 4.73, 9.98], [7.09, 7.09, 10.02], [7.08, 7.08, 13.33], [4.72, 4.72, 13.33], [4.72, 4.72, 16.66], [7.08, 7.08, 16.66], [7.09, 7.07, 19.99], [4.76, 4.74, 20.03], [4.7, 4.77, 23.38], [7.27, 6.82, 23.73], [7.09, 11.81, 6.76], [4.73, 9.45, 6.63], [4.73, 9.45, 9.98], [7.09, 11.81, 10.02], [7.08, 11.81, 13.33], [4.72, 9.45, 13.33], [4.72, 9.45, 16.66], [7.08, 11.81, 16.66], [7.07, 11.8, 19.98], [4.73, 9.45, 20.07], [4.38, 9.54, 23.36], [7.11, 11.84, 23.4], [8.19, 9.4, 38.1], [3.28, 9.56, 38.1], [0.98, 7.76, 38.17], [1.06, 11.2, 38.17], [2.59, 6.53, 36.43], [8.88, 12.42, 36.43], [1.02, 9.48, 35.82], [8.89, 7.11, 35.84], [3.75, 9.23, 35.46], [7.73, 9.72, 35.46], [1.44, 7.36, 33.89], [0.59, 11.59, 33.89], [4.17, 7.11, 33.5], [2.59, 4.75, 33.47], [2.59, 10.03, 32.95], [8.89, 8.93, 32.95], [1.74, 7.08, 31.16], [0.29, 11.87, 31.15], [7.24, 10.17, 31.15], [4.24, 8.78, 31.16], [8.89, 8.91, 29.41], [2.6, 10.03, 29.39], [7.33, 11.83, 28.77], [5.76, 9.46, 28.84], [0.65, 11.65, 28.44], [1.4, 7.32, 28.46], [7.79, 9.71, 26.76], [3.8, 9.28, 26.66], [1.07, 9.48, 26.73], [8.89, 7.1, 26.44], [8.93, 12.34, 25.98], [2.54, 6.7, 25.96], [1.9, 14.12, 38.1], [6.43, 0.12, 38.1], [4.12, 12.49, 38.17], [4.21, 1.75, 38.17], [5.74, 11.25, 36.43], [2.59, 2.97, 36.43], [4.17, 0.03, 35.82], [2.59, 11.84, 35.84], [6.9, 13.95, 35.46], [1.43, 0.28, 35.46], [4.59, 12.08, 33.89], [3.74, 2.15, 33.89], [7.32, 11.84, 33.5], [5.74, 9.47, 33.47], [5.74, 0.58, 32.95], [2.59, 13.65, 32.95], [4.89, 11.8, 31.16], [3.44, 2.43, 31.15], [0.94, 0.73, 31.15], [7.38, 13.5, 31.16], [2.59, 13.65, 29.42], [5.75, 0.61, 29.42], [1.02, 2.38, 28.78], [8.88, 0.04, 28.84], [3.77, 2.19, 28.48], [4.56, 12.03, 28.49], [1.41, 0.25, 26.74], [6.9, 13.95, 26.76], [4.16, 0.02, 26.79], [2.64, 11.85, 26.32], [2.61, 2.83, 25.99], [5.77, 11.34, 26.08], [5.04, 4.67, 38.1], [0.13, 4.84, 38.1], [7.27, 3.04, 38.17], [7.36, 6.48, 38.17], [8.89, 1.81, 36.43], [5.74, 7.69, 36.43], [7.31, 4.75, 35.82], [5.74, 2.39, 35.84], [0.6, 4.51, 35.46], [4.58, 5.0, 35.46], [7.74, 2.64, 33.89], [6.89, 6.87, 33.89], [1.02, 2.39, 33.5], [8.89, 0.03, 33.47], [8.89, 5.31, 32.95], [5.74, 4.2, 32.95], [8.04, 2.35, 31.16], [6.59, 7.15, 31.15], [4.09, 5.45, 31.15], [1.09, 4.06, 31.16], [5.72, 4.26, 29.32], [8.89, 5.24, 29.32], [4.15, 7.13, 28.78], [2.58, 4.76, 28.79], [6.92, 6.83, 28.45], [7.69, 2.67, 28.45], [4.54, 4.99, 26.64], [0.59, 4.5, 26.64], [7.28, 4.74, 26.33], [5.71, 2.37, 26.45], [5.77, 7.6, 26.1], [8.83, 1.87, 26.09]], "relaxed_positions_A": [[2.37, 2.36, 6.76], [0.0, 0.0, 6.63], [0.01, 0.0, 9.98], [2.36, 2.37, 10.02], [2.36, 2.36, 13.33], [0.0, 0.0, 13.33], [0.0, 0.0, 16.66], [2.36, 2.36, 16.66], [2.39, 2.38, 19.9], [9.42, 0.02, 19.91], [0.09, 0.15, 23.09], [2.44, 2.37, 23.1], [2.37, 7.09, 6.76], [0.0, 4.73, 6.63], [0.01, 4.73, 9.98], [2.36, 7.09, 10.02], [2.36, 7.08, 13.33], [0.0, 4.72, 13.33], [0.0, 4.72, 16.66], [2.36, 7.08, 16.66], [2.35, 7.09, 19.91], [9.43, 4.71, 20.0], [0.23, 4.71, 23.36], [2.39, 7.07, 23.07], [2.37, 11.81, 6.76], [0.0, 9.45, 6.63], [0.01, 9.45, 9.98], [2.36, 11.81, 10.02], [2.36, 11.81, 13.33], [0.0, 9.45, 13.33], [0.0, 9.45, 16.66], [2.36, 11.81, 16.66], [2.35, 11.81, 20.01], [9.42, 9.44, 20.04], [9.37, 9.38, 23.47], [2.15, 11.87, 23.35], [7.09, 2.36, 6.76], [4.73, 0.0, 6.63], [4.73, 0.0, 9.98], [7.09, 2.37, 10.02], [7.08, 2.36, 13.33], [4.72, 0.0, 13.33], [4.72, 0.0, 16.66], [7.08, 2.36, 16.66], [7.06, 2.39, 20.01], [4.74, 14.17, 20.05], [4.75, 14.18, 23.46], [7.15, 2.54, 23.72], [7.09, 7.09, 6.76], [4.73, 4.73, 6.63], [4.73, 4.73, 9.98], [7.09, 7.09, 10.02], [7.08, 7.08, 13.33], [4.72, 4.72, 13.33], [4.72, 4.72, 16.66], [7.08, 7.08, 16.66], [7.1, 7.08, 20.04], [4.76, 4.74, 20.0], [4.7, 4.76, 23.37], [7.23, 6.85, 23.7], [7.09, 11.81, 6.76], [4.73, 9.45, 6.63], [4.73, 9.45, 9.98], [7.09, 11.81, 10.02], [7.08, 11.81, 13.33], [4.72, 9.45, 13.33], [4.72, 9.45, 16.66], [7.08, 11.81, 16.66], [7.08, 11.8, 20.02], [4.74, 9.45, 20.02], [4.44, 9.51, 23.33], [7.12, 11.84, 23.43], [8.18, 9.39, 38.13], [3.27, 9.56, 38.14], [0.97, 7.76, 38.2], [1.05, 11.19, 38.2], [2.58, 6.52, 36.46], [8.88, 12.41, 36.46], [1.01, 9.47, 35.85], [8.88, 7.11, 35.87], [3.74, 9.22, 35.49], [7.72, 9.72, 35.49], [1.43, 7.35, 33.92], [0.59, 11.59, 33.92], [4.16, 7.11, 33.53], [2.58, 4.74, 33.5], [2.58, 10.02, 32.98], [8.88, 8.92, 32.98], [1.73, 7.07, 31.19], [0.29, 11.87, 31.19], [7.23, 10.17, 31.19], [4.23, 8.77, 31.19], [8.85, 8.9, 29.42], [2.58, 9.99, 29.4], [7.31, 11.83, 28.8], [5.75, 9.45, 28.86], [0.64, 11.65, 28.48], [1.37, 7.29, 28.51], [7.75, 9.7, 26.73], [3.8, 9.27, 26.62], [1.06, 9.46, 26.81], [8.88, 7.08, 26.48], [8.92, 12.37, 25.99], [2.49, 6.72, 25.95], [1.89, 14.11, 38.13], [6.42, 0.11, 38.14], [4.12, 12.48, 38.2], [4.2, 1.75, 38.2], [5.73, 11.25, 36.46], [2.58, 2.97, 36.46], [4.16, 0.02, 35.85], [2.58, 11.83, 35.87], [6.89, 13.95, 35.49], [1.43, 0.27, 35.49], [4.58, 12.08, 33.92], [3.73, 2.14, 33.92], [7.31, 11.83, 33.53], [5.73, 9.47, 33.5], [5.73, 0.58, 32.98], [2.58, 13.64, 32.98], [4.88, 11.79, 31.19], [3.43, 2.42, 31.19], [0.93, 0.72, 31.19], [7.38, 13.5, 31.19], [2.59, 13.67, 29.44], [5.76, 0.6, 29.43], [1.05, 2.35, 28.8], [8.87, 0.04, 28.87], [3.79, 2.21, 28.52], [4.53, 12.01, 28.52], [1.39, 0.22, 26.73], [6.89, 13.96, 26.77], [4.13, 0.03, 26.84], [2.62, 11.82, 26.31], [2.67, 2.79, 25.97], [5.74, 11.34, 26.09], [5.04, 4.67, 38.13], [0.12, 4.83, 38.14], [7.26, 3.03, 38.2], [7.35, 6.47, 38.2], [8.88, 1.8, 36.46], [5.73, 7.69, 36.46], [7.31, 4.75, 35.85], [5.73, 2.38, 35.87], [0.59, 4.5, 35.49], [4.57, 4.99, 35.49], [7.73, 2.63, 33.92], [6.88, 6.86, 33.92], [1.01, 2.38, 33.53], [8.88, 0.02, 33.5], [8.88, 5.3, 32.98], [5.73, 4.2, 32.98], [8.03, 2.35, 31.19], [6.58, 7.14, 31.19], [4.08, 5.44, 31.19], [1.08, 4.05, 31.19], [5.7, 4.28, 29.3], [8.91, 5.23, 29.31], [4.11, 7.14, 28.8], [2.57, 4.75, 28.8], [6.9, 6.82, 28.5], [7.71, 2.67, 28.49], [4.51, 5.02, 26.6], [0.62, 4.46, 26.62], [7.29, 4.73, 26.34], [5.72, 2.39, 26.48], [5.79, 7.59, 26.12], [8.8, 1.85, 26.11]], "largest_force_eV_per_A": 0.037}, "run_times": ["structure search with the learned potential PET-MAD and D3 (168 atoms): 286 s on 16 vCPUs (AMD EPYC).", "r²SCAN+rVV10 potentials and edges of a bulk crystal in our DFT code (2 atoms): 7 s on 16 vCPUs (AMD EPYC).", "HSE06 band edges of a bulk crystal in our DFT code (2 atoms): 7 s on 16 vCPUs (AMD EPYC).", "r²SCAN+rVV10 relaxation of a slab in our DFT code, 7 runs (72 to 168 atoms): 63 to 1,091 s each on 16 vCPUs (Intel Xeon).", "r²SCAN+rVV10 single point of a slab in our DFT code, 6 runs (72 to 168 atoms): 45 to 646 s each on 16 vCPUs (AMD EPYC, Intel Xeon).", "r²SCAN+rVV10 single point of a slab in our DFT code (168 atoms): 276 s on 60 vCPUs (Intel Xeon)."]}